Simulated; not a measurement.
{"formula": "Cs2RaNb2O7", "space_group": "C2/m", "property": "Bader charges", "method": {"name": "r²SCAN, with Bader's analysis of the density", "program": "our DFT code", "known_error": "In our tests on over 100 crystals, our DFT code's and VASP's mean charges of an element differed by 0.01 e in the median, and by about 0.3 e at most, in perchlorates, where our DFT code's match a calculation with all the electrons."}, "notes": ["Sites are numbered by element in the order of the structure's list, and are given only where an element's atoms differ by 0.05 e or more.", "A Bader charge is not an oxidation state: in a salt it's usually smaller, and in an alloy it also counts how the atoms share the space.", "Our own script averages the atoms' charges, and gives any maximum of the density on a bond between two like atoms of a non-metal or metalloid to those atoms.", "The values leave out spin–orbit coupling.", "The remaining notes are on the crystal's structure and ground state.", "Nearly all the compounds of Ra from which the hull is built are copies of like elements' compounds, so a missing competing phase is likelier than usual.", "The gap in r²SCAN is typically 20 to 30% too narrow, by our tests."], "structure": {"cell": {"a": 5.858, "b": 5.838, "c": 12.284, "beta": 103.51}, "sites": [["Cs", "4i", 0.1933, 0, 0.3816], ["Ra", "2a", 0, 0, 0], ["Nb", "4i", 0.3872, 0, 0.8186], ["O", "2b", 0, 0.5, 0], ["O", "4i", 0.3417, 0, 0.6661], ["O", "8j", 0.1746, 0.2461, 0.8295]], "relaxed_in": "r²SCAN", "starting_structure": "a guess, made by putting other elements into another crystal's structure, with its cell estimated from like compounds, by learned potentials and a fit to DFT's volumes"}, "values": {"mean_charges_e": {"Cs": 0.85, "Ra": 1.62, "Nb": 2.79, "O": -1.27}, "charges_of_unlike_sites_e": {"O1": -1.38, "O2": -1.2, "O3": -1.28}, "mean_basin_volumes_Å3": {"Cs": 32.3, "Ra": 23.4, "Nb": 9.4, "O": 13.9}}, "ground_state": {"method": "r²SCAN", "program": "our DFT code", "energy_above_hull_meV_per_atom": 6, "magnetic_order": "none"}, "run_times": {"this_property": ["Our DFT code, r²SCAN single point with Bader charges (12 atoms, 192 k-points): 49 s on 4 vCPUs (Intel Xeon)."]}}